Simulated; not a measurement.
{"material": "P4/mmm Ca₃BN₃(110) on P-3m1 HfS₂(0001)", "family": "junctions of semiconductors and insulators", "design": {"substrate": "HfS2", "film": "Ca3BN3", "fit": 1}, "method": "One abrupt interface between two stoichiometric slabs in vacuum, at 0 K, with the film strained to the substrate. Indices are on the axes of each space group's standard setting. Each crystal was relaxed beforehand in r²SCAN+rVV10 in VASP. The learned potential PET-MAD ranked its faces and endings, and with D3 chose the arrangement, and but for magnetic metals and some other magnets set the film's thinning and inner displacements and each slab's far face, which DFT holds as they are. r²SCAN+rVV10 in our DFT code (PAW, 480 eV, dipole correction) relaxed up to 6 Å on each side of the interface, and the same atoms of each slab alone, for up to three pairs of endings. The values are those of the pair with the highest work of separation less the cost of its two cuts, which is the potential's less what the bare slabs gain in DFT. Band edges are those of the unstrained bulk crystals in HSE06, plus any spin–orbit shift from r²SCAN in VASP, lined up by the atoms' potentials in each slab's middle, and followed to the interface along any field there.", "check_against_measurements": {"summary": "The valence offsets were compared with published measurements on 103 pairs, whatever face was measured, and the conduction offsets on 40, many of them derived from measured gaps. They were 0.91 and 0.93 eV off (root mean square). Half of the valence offsets were within 0.38 eV, but 19 missed by over 1 eV, and the worst by 3.9 eV. Sorted afterwards, those with a face that is said to be made neutral by a partly filled plane, or with a warning of a field, did no better than predicting no change, and those with a gap of over 6 eV were about 1.2 eV off. The work and the dipole are unchecked. About a fifth of the library was added after this comparison: most of its magnets, ordered alloys and semimetals, every crystal of over 24 atoms, and those with Pr, Nd or a noble gas.", "properties": {"valence offset": {"bar": "missed, with a mean error in a change of 0.92 eV, against a bar of 0.35 and 1.76 for predicting no change", "least_change_taken_as_resolved": "0.95 eV"}, "conduction offset": {"bar": "missed, with a mean error in a change of 0.70 eV, against a bar of 0.35 and 1.42 for predicting no change", "least_change_taken_as_resolved": "0.95 eV"}}}, "warnings": ["Nothing tests how far the two crystals would react in time, or whether this interface could be grown. Other faces, endings or oxygen contents can give very different values."], "caution": "Some of these results are doubtful; see the notes after them.", "substrate": {"formula": "HfS2", "space_group": "P-3m1", "lattice_lengths_A": [3.63, 3.63, 5.885], "face": "(0001)", "cells_in_the_ending": 1, "outer_planes_before_relaxing": "S, Hf at 1.4 Å, S at 2.9 Å", "on_the_relaxed_bare_face": "each element's outermost atom lies at a depth of 0.0 Å for S and 1.4 Å for Hf", "hse06_gap_eV": 1.85, "r2scan_rvv10_gap_without_spin_orbit_coupling_eV": 1.33, "spin_orbit_coupling_included": true, "bare_ionisation_energy_eV": 6.81, "bare_electron_affinity_eV": 4.96}, "film": {"formula": "Ca3BN3", "space_group": "P4/mmm", "lattice_lengths_A": [3.545, 3.545, 8.099], "face": "(110)", "cells_in_the_ending": 1, "outer_planes_before_relaxing": "Ca₃BN₃, Ca₃BN₃ at 2.5 Å", "on_the_relaxed_bare_face": "each element's outermost atom lies at a depth of 0.0 Å for Ca, 0.0 Å for B and 0.1 Å for N", "note": "The lattice lengths are the unstrained crystal's, and the bare levels the strained film's.", "hse06_gap_eV": 1.29, "r2scan_rvv10_gap_without_spin_orbit_coupling_eV": 0.79, "spin_orbit_coupling_included": false, "bare_ionisation_energy_eV": 2.96, "bare_electron_affinity_eV": 1.67}, "fit": "2 cells of Ca₃BN₃(110) on 7 of HfS₂(0001), with [1-11] along [5-4-10], in 79.9 Å² and 210 atoms; the film is strained by +2.7% and −4.2% in the plane and +0.7% along its normal", "values": {"valence_offset_eV": 1.24, "conduction_offset_eV": 0.68, "work_of_separation_J_per_m2": 0.69, "shortest_distance_across_A": 2.9, "interface_dipole_eV": -2.61, "alignment": "staggered (type II), with the lower conduction edge in HfS₂ and the higher valence edge in Ca₃BN₃"}, "standard_errors": {"valence_offset_eV": 0.2, "conduction_offset_eV": 0.2, "interface_dipole_eV": 0.2}, "definitions": {"valence_offset_eV": "The film's valence edge less the substrate's.", "conduction_offset_eV": "The film's conduction edge less the substrate's.", "work_of_separation_J_per_m2": "The energy to part the interface into two relaxed slabs, with the film still strained.", "shortest_distance_across_A": "The shortest distance between an atom of the substrate and one of the film.", "interface_dipole_eV": "How far joining raises the film's levels against the substrate's, from where a common vacuum level puts them.", "standard_errors": "Rough allowances for tied endings, a field in a slab, charge in r²SCAN's bands or a semimetal's gap on the k-mesh. They aren't statistical, and leave out the method's own error."}, "search": ["the learned potential PET-MAD, with D3's dispersion, relaxed 32 placings, and has a work of separation of 0.82 J/m² for this one", "HfS₂ ends, before relaxing and in one cell of its face, in S, Hf at 1.4 Å, S at 2.9 Å", "Ca₃BN₃ ends, before relaxing and in one cell of its face, in Ca₃BN₃, Ca₃BN₃ at 2.5 Å"], "other_endings": [], "bonding": "shortest distance across 2.90 Å (Ca–S, the film's atom first); contacts within 1.17 times their covalent radii and 0.7 Å of both atoms' shortest: Ca–S 7.5 per nm² at 2.90–3.10 Å", "structure": {"cell_A": [[-1.815, 9.431, 0.0], [-7.26, -6.287, 0.0], [0.0, 0.0, 57.6]], "symbols": "S Hf S S Hf S S Hf S S Hf S S Hf S S Hf S S Hf S S Hf S S Hf S S Hf S S Hf S S Hf S S Hf S S Hf S S Hf S S Hf S S Hf S S Hf S S Hf S S Hf S S Hf S S Hf S S Hf S S Hf S S Hf S S Hf S S Hf S S Hf S Ca Ca Ca B N N N Ca Ca Ca B N N N Ca Ca Ca B N N N Ca Ca Ca B N N N Ca Ca Ca B N N N Ca Ca Ca B N N N Ca Ca Ca B N N N Ca Ca Ca B N N N Ca Ca Ca B N N N Ca Ca Ca B N N N Ca Ca Ca B N N N Ca Ca Ca B N N N Ca Ca Ca B N N N Ca Ca Ca B N N N Ca Ca Ca B N N N Ca Ca Ca B N N N Ca Ca Ca B N N N Ca Ca Ca B N N N", "substrate_atoms": 84, "positions_from_the_learned_potential_A": [[-3.63, -2.1, 6.98], [-5.45, -3.16, 8.42], [-5.45, -1.06, 9.85], [-3.63, -2.1, 12.86], [-5.44, -3.14, 14.3], [-5.44, -1.05, 15.74], [-3.63, -2.1, 18.75], [-5.44, -3.14, 20.19], [-5.44, -1.05, 21.62], [-3.62, -2.09, 24.56], [-5.43, -3.13, 25.99], [-5.43, -1.03, 27.43], [-5.45, 1.04, 6.98], [-7.27, -0.01, 8.42], [-7.26, 2.09, 9.85], [-5.44, 1.05, 12.86], [-7.26, 0.0, 14.3], [-7.26, 2.1, 15.74], [-5.44, 1.05, 18.75], [-7.26, 0.0, 20.19], [-7.26, 2.1, 21.62], [-5.45, 1.09, 24.56], [-7.24, -0.0, 25.97], [-7.25, 2.09, 27.46], [-1.82, 1.04, 6.98], [-3.64, -0.01, 8.42], [-3.63, 2.09, 9.85], [-1.81, 1.05, 12.86], [-3.63, 0.0, 14.3], [-3.63, 2.1, 15.74], [-1.81, 1.05, 18.75], [-3.63, 0.0, 20.19], [-3.63, 2.1, 21.62], [-1.79, 1.07, 24.58], [-3.65, 0.02, 25.95], [-3.62, 2.11, 27.48], [-3.63, 4.18, 6.98], [-5.45, 3.13, 8.42], [-5.45, 5.23, 9.85], [-3.63, 4.19, 12.86], [-5.44, 3.14, 14.3], [-5.44, 5.24, 15.74], [-3.63, 4.19, 18.75], [-5.44, 3.14, 20.19], [-5.44, 5.24, 21.62], [-3.62, 4.21, 24.6], [-5.43, 3.16, 26.0], [-5.44, 5.26, 27.48], [-7.26, 4.18, 6.98], [-1.82, 9.42, 8.42], [-7.26, -4.2, 9.85], [-7.26, 4.19, 12.86], [0.0, 0.0, 14.3], [-7.26, -4.19, 15.74], [-7.26, 4.19, 18.75], [0.0, 0.0, 20.19], [-7.26, -4.19, 21.62], [-7.25, 4.19, 24.6], [-7.26, -6.26, 26.02], [-7.25, -4.17, 27.49], [-7.26, -2.1, 6.98], [-1.82, 3.13, 8.42], [-1.82, 5.23, 9.85], [-7.26, -2.1, 12.86], [-1.81, 3.14, 14.3], [-1.81, 5.24, 15.74], [-7.26, -2.1, 18.75], [-1.81, 3.14, 20.19], [-1.81, 5.24, 21.62], [-7.25, -2.1, 24.57], [-1.8, 3.16, 26.0], [-1.8, 5.26, 27.47], [-1.82, 7.33, 6.98], [-3.64, 6.27, 8.42], [-1.82, -1.06, 9.85], [-1.81, 7.33, 12.86], [-3.63, 6.29, 14.3], [-1.81, -1.05, 15.74], [-1.81, 7.33, 18.75], [-3.63, 6.29, 20.19], [-1.81, -1.05, 21.62], [-1.82, 7.36, 24.6], [-3.63, 6.32, 26.01], [-1.86, -1.02, 27.48], [-6.81, -4.41, 50.47], [-3.81, -3.08, 50.62], [-2.56, 0.54, 50.62], [-5.46, -0.49, 50.59], [-6.36, 4.23, 50.51], [-5.9, -1.76, 50.55], [-5.01, 0.79, 50.54], [-6.36, 4.23, 48.04], [-6.05, -2.22, 48.08], [-4.85, 1.26, 48.08], [-3.18, -1.26, 48.08], [-6.81, -4.41, 48.07], [-3.62, -2.53, 48.07], [-2.74, 0.01, 48.07], [-6.81, -4.41, 45.56], [-3.79, -3.02, 45.56], [-2.58, 0.49, 45.56], [-5.45, -0.48, 45.56], [-6.36, 4.24, 45.56], [-5.89, -1.75, 45.56], [-5.02, 0.8, 45.56], [-6.36, 4.24, 43.04], [-6.06, -2.24, 43.04], [-4.85, 1.28, 43.04], [-3.18, -1.26, 43.04], [-6.81, -4.41, 43.04], [-3.62, -2.54, 43.04], [-2.75, 0.01, 43.04], [-6.81, -4.41, 40.51], [-3.79, -3.02, 40.51], [-2.58, 0.49, 40.51], [-5.45, -0.48, 40.51], [-6.36, 4.24, 40.52], [-5.89, -1.75, 40.51], [-5.02, 0.8, 40.51], [-6.36, 4.24, 37.99], [-6.06, -2.24, 37.99], [-4.85, 1.28, 37.99], [-3.18, -1.26, 37.99], [-6.81, -4.41, 37.99], [-3.62, -2.54, 37.99], [-2.75, 0.01, 37.99], [-6.81, -4.41, 35.46], [-3.79, -3.02, 35.46], [-2.58, 0.49, 35.46], [-5.45, -0.48, 35.46], [-6.36, 4.24, 35.47], [-5.89, -1.75, 35.46], [-5.02, 0.8, 35.47], [-6.34, 4.27, 32.98], [-6.05, -2.21, 32.93], [-4.83, 1.24, 32.91], [-3.2, -1.31, 33.0], [-6.82, -4.41, 32.99], [-3.64, -2.59, 33.0], [-2.76, -0.05, 33.05], [-6.82, -4.41, 30.53], [-3.79, -3.01, 30.32], [-2.51, 0.66, 29.99], [-5.4, -0.37, 30.51], [-6.34, 4.29, 30.61], [-5.86, -1.64, 30.61], [-4.94, 0.9, 30.51], [-4.09, 3.45, 50.47], [-1.09, 4.78, 50.62], [-7.09, 2.12, 50.62], [-2.73, 7.37, 50.59], [-1.83, 2.66, 50.51], [-3.18, 6.1, 50.55], [-2.29, 8.65, 50.54], [-1.82, 2.66, 48.04], [-3.33, 5.64, 48.08], [-2.13, 9.12, 48.08], [-7.72, 0.31, 48.08], [-4.09, 3.45, 48.07], [-8.16, -0.96, 48.07], [-7.28, 1.58, 48.07], [-4.09, 3.45, 45.56], [-1.07, 4.84, 45.56], [-7.11, 2.07, 45.56], [-2.73, 7.38, 45.56], [-1.82, 2.67, 45.56], [-3.16, 6.11, 45.56], [-2.3, 8.66, 45.56], [-1.82, 2.66, 43.04], [-3.34, 5.62, 43.04], [-2.12, 9.14, 43.04], [-7.72, 0.31, 43.04], [-4.09, 3.45, 43.04], [-8.15, -0.97, 43.04], [-7.29, 1.58, 43.04], [-4.09, 3.45, 40.51], [-1.07, 4.84, 40.51], [-7.11, 2.07, 40.51], [-2.73, 7.38, 40.51], [-1.82, 2.67, 40.52], [-3.16, 6.11, 40.51], [-2.3, 8.66, 40.51], [-1.82, 2.66, 37.99], [-3.34, 5.62, 37.99], [-2.12, 9.14, 37.99], [-7.72, 0.31, 37.99], [-4.09, 3.45, 37.99], [-8.15, -0.97, 37.99], [-7.29, 1.58, 37.99], [-4.09, 3.45, 35.46], [-1.07, 4.84, 35.46], [-7.11, 2.07, 35.46], [-2.73, 7.38, 35.46], [-1.82, 2.67, 35.47], [-3.16, 6.11, 35.46], [-2.3, 8.66, 35.47], [-1.82, 2.67, 32.96], [-3.33, 5.65, 32.92], [-2.16, 9.12, 32.92], [-7.73, 0.29, 32.97], [-4.09, 3.44, 32.97], [-8.17, -0.98, 33.01], [-7.29, 1.56, 32.95], [-4.11, 3.41, 30.5], [-1.07, 4.86, 30.32], [-7.09, 2.16, 30.37], [-2.7, 7.56, 30.51], [-1.81, 2.74, 30.57], [-3.12, 6.28, 30.6], [-2.25, 8.83, 30.52]], "relaxed_positions_A": [[-3.63, -2.1, 6.98], [-5.45, -3.16, 8.42], [-5.45, -1.06, 9.85], [-3.63, -2.1, 12.86], [-5.44, -3.14, 14.3], [-5.44, -1.05, 15.74], [-3.63, -2.1, 18.75], [-5.44, -3.14, 20.19], [-5.44, -1.05, 21.62], [-3.6, -2.08, 24.57], [-5.41, -3.13, 26.01], [-5.41, -1.03, 27.44], [-5.45, 1.04, 6.98], [-7.27, -0.01, 8.42], [-7.26, 2.09, 9.85], [-5.44, 1.05, 12.86], [-7.26, 0.0, 14.3], [-7.26, 2.1, 15.74], [-5.44, 1.05, 18.75], [-7.26, 0.0, 20.19], [-7.26, 2.1, 21.62], [-5.43, 1.1, 24.57], [-7.22, -0.0, 25.99], [-7.23, 2.1, 27.49], [-1.82, 1.04, 6.98], [-3.64, -0.01, 8.42], [-3.63, 2.09, 9.85], [-1.81, 1.05, 12.86], [-3.63, 0.0, 14.3], [-3.63, 2.1, 15.74], [-1.81, 1.05, 18.75], [-3.63, 0.0, 20.19], [-3.63, 2.1, 21.62], [-1.78, 1.08, 24.59], [-3.63, 0.01, 25.97], [-3.6, 2.1, 27.5], [-3.63, 4.18, 6.98], [-5.45, 3.13, 8.42], [-5.45, 5.23, 9.85], [-3.63, 4.19, 12.86], [-5.44, 3.14, 14.3], [-5.44, 5.24, 15.74], [-3.63, 4.19, 18.75], [-5.44, 3.14, 20.19], [-5.44, 5.24, 21.62], [-3.6, 4.22, 24.61], [-5.41, 3.16, 26.02], [-5.42, 5.25, 27.51], [-7.26, 4.18, 6.98], [-1.82, 9.42, 8.42], [-7.26, -4.2, 9.85], [-7.26, 4.19, 12.86], [0.0, 0.0, 14.3], [-7.26, -4.19, 15.74], [-7.26, 4.19, 18.75], [0.0, 0.0, 20.19], [-7.26, -4.19, 21.62], [-7.23, 4.2, 24.61], [-7.24, -6.27, 26.03], [-7.23, -4.18, 27.51], [-7.26, -2.1, 6.98], [-1.82, 3.13, 8.42], [-1.82, 5.23, 9.85], [-7.26, -2.1, 12.86], [-1.81, 3.14, 14.3], [-1.81, 5.24, 15.74], [-7.26, -2.1, 18.75], [-1.81, 3.14, 20.19], [-1.81, 5.24, 21.62], [-7.24, -2.09, 24.58], [-1.78, 3.16, 26.02], [-1.78, 5.26, 27.49], [-1.82, 7.33, 6.98], [-3.64, 6.27, 8.42], [-1.82, -1.06, 9.85], [-1.81, 7.33, 12.86], [-3.63, 6.29, 14.3], [-1.81, -1.05, 15.74], [-1.81, 7.33, 18.75], [-3.63, 6.29, 20.19], [-1.81, -1.05, 21.62], [-1.8, 7.37, 24.61], [-3.62, 6.31, 26.03], [-1.83, -1.03, 27.49], [-6.83, -4.4, 50.5], [-3.82, -3.07, 50.64], [-2.57, 0.55, 50.64], [-5.47, -0.48, 50.61], [-6.38, 4.24, 50.53], [-5.91, -1.76, 50.57], [-5.03, 0.79, 50.57], [-6.37, 4.24, 48.06], [-6.07, -2.21, 48.11], [-4.86, 1.26, 48.11], [-3.19, -1.26, 48.1], [-6.83, -4.4, 48.1], [-3.63, -2.53, 48.09], [-2.76, 0.02, 48.09], [-6.83, -4.4, 45.58], [-3.8, -3.02, 45.58], [-2.59, 0.5, 45.58], [-5.46, -0.47, 45.58], [-6.37, 4.24, 45.59], [-5.9, -1.75, 45.58], [-5.03, 0.8, 45.59], [-6.37, 4.24, 43.06], [-6.07, -2.23, 43.06], [-4.86, 1.29, 43.06], [-3.2, -1.26, 43.06], [-6.83, -4.4, 43.06], [-3.63, -2.53, 43.06], [-2.76, 0.02, 43.06], [-6.83, -4.4, 40.54], [-3.8, -3.02, 40.54], [-2.59, 0.5, 40.54], [-5.46, -0.47, 40.54], [-6.37, 4.24, 40.54], [-5.9, -1.75, 40.54], [-5.03, 0.8, 40.54], [-6.37, 4.24, 38.01], [-6.07, -2.23, 38.01], [-4.86, 1.29, 38.01], [-3.2, -1.26, 38.01], [-6.83, -4.4, 38.01], [-3.63, -2.53, 38.01], [-2.76, 0.02, 38.01], [-6.83, -4.4, 35.49], [-3.8, -3.02, 35.49], [-2.59, 0.5, 35.49], [-5.46, -0.47, 35.49], [-6.37, 4.24, 35.49], [-5.9, -1.75, 35.49], [-5.03, 0.8, 35.49], [-6.36, 4.26, 33.0], [-6.07, -2.2, 32.95], [-4.84, 1.24, 32.92], [-3.21, -1.29, 33.04], [-6.83, -4.4, 33.0], [-3.65, -2.57, 33.03], [-2.77, -0.03, 33.1], [-6.83, -4.41, 30.51], [-3.8, -3.02, 30.33], [-2.55, 0.62, 30.02], [-5.44, -0.43, 30.53], [-6.36, 4.27, 30.65], [-5.89, -1.69, 30.61], [-4.98, 0.85, 30.54], [-4.1, 3.46, 50.5], [-1.1, 4.79, 50.64], [-7.11, 2.12, 50.64], [-2.75, 7.38, 50.61], [-1.84, 2.67, 50.53], [-3.19, 6.1, 50.57], [-2.3, 8.65, 50.57], [-1.84, 2.67, 48.06], [-3.34, 5.65, 48.11], [-2.14, 9.12, 48.11], [-7.73, 0.32, 48.1], [-4.1, 3.46, 48.1], [-8.17, -0.95, 48.09], [-7.29, 1.59, 48.09], [-4.1, 3.46, 45.58], [-1.08, 4.84, 45.58], [-7.13, 2.07, 45.58], [-2.74, 7.39, 45.58], [-1.84, 2.67, 45.59], [-3.18, 6.11, 45.58], [-2.31, 8.66, 45.59], [-1.84, 2.67, 43.06], [-3.35, 5.63, 43.06], [-2.14, 9.14, 43.06], [-7.73, 0.31, 43.06], [-4.1, 3.46, 43.06], [-8.17, -0.96, 43.06], [-7.3, 1.59, 43.06], [-4.1, 3.46, 40.54], [-1.08, 4.84, 40.54], [-7.13, 2.07, 40.54], [-2.74, 7.39, 40.54], [-1.84, 2.67, 40.54], [-3.18, 6.11, 40.54], [-2.31, 8.66, 40.54], [-1.84, 2.67, 38.01], [-3.35, 5.63, 38.01], [-2.14, 9.14, 38.01], [-7.73, 0.31, 38.01], [-4.1, 3.46, 38.01], [-8.17, -0.96, 38.01], [-7.3, 1.59, 38.01], [-4.1, 3.46, 35.49], [-1.08, 4.84, 35.49], [-7.13, 2.07, 35.49], [-2.74, 7.39, 35.49], [-1.84, 2.67, 35.49], [-3.18, 6.11, 35.49], [-2.31, 8.66, 35.49], [-1.84, 2.66, 32.97], [-3.34, 5.66, 32.93], [-2.17, 9.12, 32.93], [-7.73, 0.31, 33.01], [-4.1, 3.45, 32.98], [-8.18, -0.96, 33.04], [-7.29, 1.59, 33.01], [-4.12, 3.43, 30.47], [-1.09, 4.85, 30.33], [-7.11, 2.12, 30.38], [-2.73, 7.5, 30.53], [-1.84, 2.71, 30.61], [-3.16, 6.23, 30.61], [-2.28, 8.78, 30.56]], "largest_force_eV_per_A": 0.021}, "notes_on_the_results": {"warnings": ["The slab of Ca₃BN₃ carries a field, by which its levels are put 0.16 eV higher at the interface than in its middle. The values are less sure for that.", "In r²SCAN's narrower gaps the two crystals' bands overlap, so charge that passes between them may make the offsets too small."]}, "run_times": ["structure search with the learned potential PET-MAD and D3 (210 atoms): 351 s on 16 vCPUs (AMD EPYC).", "r²SCAN+rVV10 potentials and edges of a bulk crystal in our DFT code, 2 runs (3 to 7 atoms): 4 to 5 s each on 16 vCPUs (AMD EPYC).", "HSE06 band edges of a bulk crystal in our DFT code, 2 runs (3 to 7 atoms): 8 to 16 s each on 16 vCPUs (AMD EPYC, Intel Xeon).", "r²SCAN+rVV10 relaxation of a slab in our DFT code, 3 runs (84 to 210 atoms): 29 to 1,401 s each on 16 vCPUs (AMD EPYC, Intel Xeon).", "r²SCAN+rVV10 single point of a slab in our DFT code (210 atoms): 662 s on 60 vCPUs (Intel Xeon).", "r²SCAN+rVV10 single point of a slab in our DFT code, 2 runs (84 to 126 atoms): 191 to 243 s each on 16 vCPUs (Intel Xeon)."]}